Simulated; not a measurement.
{"formula": "Tl3GdS3", "space_group": "P2_1/m", "property": "altermagnetism and spin splitting", "method": {"name": "r²SCAN+rVV10", "program": "dft", "known_error": "Its classing of a given order agreed with a second analysis for all 137 antiferromagnets in our tests, so it is as sure as the calculated order and structure."}, "notes": ["These values belong to the calculated collinear order, which may well not be the real one, and another order would have others.", "The values leave out spin–orbit coupling.", "The remaining notes are on the crystal's structure and ground state.", "The gap in r²SCAN+rVV10 is typically 20 to 30% too narrow, by our tests.", "With spin–orbit coupling a gap in r²SCAN+rVV10 is usually too narrow, so it needn't be nearer the real one than the gap without.", "r²SCAN+rVV10 can choose the wrong magnetic order, or give one to a crystal that really has none."], "caution": "The crystal's structure or ground state is in some doubt; see the notes after the results.", "structure": {"cell": {"a": 8.569, "b": 4.047, "c": 11.698, "beta": 96.43}, "sites": [["Tl", "2e", 0.1062, 0.25, 0.3525], ["Tl", "2e", 0.1755, 0.25, 0.856], ["Tl", "2e", 0.6637, 0.25, 0.8829], ["Gd", "2e", 0.6121, 0.25, 0.3831], ["S", "2e", 0.1678, 0.25, 0.6035], ["S", "2e", 0.5815, 0.25, 0.1473], ["S", "2e", 0.6101, 0.25, 0.6191]], "relaxed_in": "r²SCAN+rVV10", "starting_structure": "a guess, made by putting other elements into another crystal's structure, and relaxing or resizing it with learned potentials"}, "values": {"is_altermagnet": false, "largest_spin_moment_within_a_sphere_μB": 6.96}, "ground_state": {"method": "r²SCAN+rVV10", "program": "dft", "energy_above_hull_meV_per_atom": 0, "magnetic_order": "antiferromagnetic"}, "notes_on_the_results": {"notes": ["In the calculated order, spins are opposed in 3/4 of the Gd–Gd pairs at 4.05 Å. The real crystal's pattern can be another.", "It isn't an altermagnet, since a translation takes one spin's atoms to the other's, which makes the two spins' bands the same at every k-point. None of the orders that were searched is one.", "The remaining notes are on the crystal's structure and ground state.", "The ground state's band edges weren't searched for again with spin–orbit coupling, so its gap with that may be too wide."]}}